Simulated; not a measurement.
{"material": "R3m NiS(11-20) on P2₁ Te₂O₅(001)", "family": "metals on semiconductors and insulators", "design": {"substrate": "Te2O5", "film": "NiS", "fit": 1}, "method": "One abrupt interface between two stoichiometric slabs in vacuum, at 0 K, with the film strained to the substrate. Indices are on the axes of each space group's standard setting. Each crystal was relaxed beforehand in r²SCAN+rVV10 in VASP. The learned potential PET-MAD ranked its faces and endings, and with D3 chose the arrangement, and but for magnetic metals and some other magnets set the film's thinning and inner displacements and each slab's far face, which DFT holds as they are. r²SCAN+rVV10 in our DFT code (PAW, 480 eV, dipole correction) relaxed up to 6 Å on each side of the interface, and the same atoms of each slab alone, for up to three pairs of endings. The values are those of the pair with the highest work of separation less the cost of its two cuts, which is the potential's less what the bare slabs gain in DFT. Band edges are those of the unstrained bulk crystals in HSE06, plus any spin–orbit shift from r²SCAN in VASP, lined up by the atoms' potentials in each slab's middle, and followed to the interface along any field there.", "check_against_measurements": {"summary": "The barriers were compared with published measurements on 249 pairs, whatever face was measured and with a pair's two barriers related by its measured gap, and were 0.45 eV off for electrons and 0.53 for holes (root mean square), with the largest misses on wide gaps. Their differences between two substrates under one metal beat predicting none, though for electrons only narrowly without the gaps of over 5 eV, but those between two metals on one substrate didn't: they were 0.44 eV off against 0.38, though 70% of those measured at 0.2 eV or more had the right sign. The works were compared with those of 62 pairs, mostly from liquid drops on ceramics or glass and then raised by 28% (the median by which the solid metals' calculated surface energies exceed their liquids' measured surface tensions), and were 0.76 J/m² too high on average, most of all on nitrides, SiC and diamond, and their differences were worse than predicting none (1.04 against 0.54 J/m²). The dipole is unchecked. Where two metals' barriers were calculated to differ by 0.65 eV or more, the measured difference was typically a third of that, so a ranking of metals is the calculation's, and may not hold in real contacts. The 25 electron barriers that were calculated at 0.6 eV or less, with 1.5 eV or more for holes, were 0.5 eV too low on average. About a fifth of the library was added after this comparison: most of its magnets, ordered alloys and semimetals, every crystal of over 24 atoms, and those with Pr, Nd or a noble gas. Eleven electron barriers with those metals, seven of them Cr's, were then 0.77 eV off, or 0.43 without Cr on BN, which was 2.2 eV too low. Three more were stopped unfinished.", "properties": {"electron barrier": {"bar": "missed, with an error in a change of substrate of 0.63 eV, against a bar of 0.40 and 1.31 for predicting no change", "least_change_taken_as_resolved": "0.65 eV"}, "hole barrier": {"bar": "missed, with an error in a change of substrate of 0.80 eV, against a bar of 0.40 and 1.71 for predicting no change", "least_change_taken_as_resolved": "0.8 eV"}}, "failed": {"a barrier's change between two metals on one substrate": "an error of 0.44 eV, against a bar of 0.40 and 0.38 for predicting no change", "work of separation": "an error in a change of 1.04 J/m², against a bar of 0.45 and 0.54 for predicting no change"}}, "known_limit": "Against measurements of liquid metals on crystals with a gap, this method's works of separation did worse than predicting no change. They are those of ideal, clean faces, and can be many times the measured ones, above all on diamond, SiC and nitrides.", "warnings": ["Nothing tests how far the two crystals would react in time, or whether this interface could be grown. Other faces, endings or oxygen contents can give very different values."], "caution": "Some of these results are doubtful; see the notes after them.", "substrate": {"formula": "Te2O5", "space_group": "P2_1", "lattice_lengths_A": [5.371, 4.681, 7.903], "face": "(001)", "cells_in_the_ending": 1, "outer_planes_before_relaxing": "O, Te at 0.8 Å, O₂ at 2.1 Å, O₂ at 3.0 Å (the cut goes through a plane of O₂, and leaves it partly filled, with O)", "on_the_relaxed_bare_face": "each element's outermost atom lies at a depth of 0.0 Å for O and 0.8 Å for Te", "hse06_gap_eV": 3.33, "r2scan_rvv10_gap_without_spin_orbit_coupling_eV": 2.56, "spin_orbit_coupling_included": true, "bare_ionisation_energy_eV": 8.28, "bare_electron_affinity_eV": 4.95}, "film": {"formula": "NiS", "space_group": "R3m", "lattice_lengths_A": [9.471, 9.471, 3.118], "face": "(11-20)", "cells_in_the_ending": 1, "outer_planes_before_relaxing": "S, Ni at 0.3 Å, NiS at 1.6 Å, Ni at 2.8 Å", "on_the_relaxed_bare_face": "each element's outermost atom lies at a depth of 0.0 Å for S and 0.7 Å for Ni", "note": "The lattice lengths are the unstrained crystal's, and the bare levels the strained film's.", "bare_work_function_eV": 5.7}, "fit": "6 cells of NiS(11-20) on 4 of Te₂O₅(001), with [0001] along [010], in 100.6 Å² and 276 atoms; the film is strained by +1.7% and −3.4% in the plane and +0.9% along its normal", "values": {"electron_barrier_eV": 0.29, "hole_barrier_eV": 3.05, "work_of_separation_J_per_m2": 0.77, "shortest_distance_across_A": 1.93, "interface_dipole_eV": 0.47}, "standard_errors": {"work_of_separation_J_per_m2": 0.01, "electron_barrier_eV": 0.18, "hole_barrier_eV": 0.18, "interface_dipole_eV": 0.23, "shortest_distance_across_A": 0.03}, "definitions": {"electron_barrier_eV": "The substrate's conduction edge less the Fermi level.", "hole_barrier_eV": "The Fermi level less the substrate's valence edge.", "work_of_separation_J_per_m2": "The energy to part the interface into two relaxed slabs, with the film still strained.", "shortest_distance_across_A": "The shortest distance between an atom of the substrate and one of the film.", "interface_dipole_eV": "How far joining raises the film's levels against the substrate's, from where a common vacuum level puts them.", "standard_errors": "Rough allowances for tied endings, a field in a slab, charge in r²SCAN's bands or a semimetal's gap on the k-mesh. They aren't statistical, and leave out the method's own error."}, "search": ["the learned potential PET-MAD, with D3's dispersion, relaxed 96 placings of 3 pairs of endings, and has a work of separation of 0.86 J/m² for this one", "Te₂O₅ ends, before relaxing and in one cell of its face, in O, Te at 0.8 Å, O₂ at 2.1 Å, O₂ at 3.0 Å (the cut goes through a plane of O₂, and leaves it partly filled, with O)", "NiS ends, before relaxing and in one cell of its face, in S, Ni at 0.3 Å, NiS at 1.6 Å, Ni at 2.8 Å"], "other_endings": ["in the same DFT with NiS ending in Ni, S at 0.3 Å, S at 1.9 Å, Ni at 2.2 Å, which ranks 0.02 J/m² behind: electron barrier 0.64 eV, hole barrier 2.69 eV, dipole +0.01 eV and work of separation 0.79 J/m², with a bare work function of 5.60 eV for NiS and Ni–O nearest across (its joined cell's furthest atom, of Ni, moved 1.14 Å; less sure, for a rearranged bare slab)", "in the same DFT with NiS ending in NiS, Ni at 1.2 Å, S at 1.6 Å, which ranks 0.26 J/m² behind: electron barrier 0.30 eV, hole barrier 3.03 eV, dipole +0.18 eV and work of separation 0.57 J/m², with a bare work function of 5.42 eV for NiS and Ni–O nearest across (its joined cell's furthest atom, of Ni, moved 1.19 Å; less sure, for a rearranged bare slab)", "another pair of endings ties with the first, in this ranking or in the potential's alone, so its values could have come first"], "bonding": "shortest distance across 1.93 Å (Ni–O, the film's atom first); contacts within 1.17 times their covalent radii and 0.7 Å of both atoms' shortest: Ni–O 4.0 per nm² at 1.93–2.01 Å, Ni–Te 1.0 per nm² at 2.82 Å", "structure": {"cell_A": [[-9.362, 0.0, 0.0], [-4.681, -10.741, 0.0], [0.0, 0.0, 50.4]], "symbols": "O Te O O O O Te Te O O O O Te O O Te O O O O Te Te O O O O Te O O Te O O O O Te Te O O O O Te O O Te O O O O Te Te O O O O Te O O Te O O O O Te Te O O O O Te O O Te O O O O Te Te O O O O Te O O Te O O O O Te Te O O O O Te O O Te O O O O Te Te O O O O Te O O Te O O O O Te Te O O O O Te O O Te O O O O Te Te O O O O Te O O Te O O O O Te Te O O O O Te O O Te O O O O Te Te O O O O Te O S Ni Ni S Ni S S Ni Ni S Ni S S Ni Ni S Ni S S Ni Ni S Ni S S Ni Ni S Ni S S Ni Ni S Ni S S Ni Ni S Ni S S Ni Ni S Ni S S Ni Ni S Ni S S Ni Ni S Ni S S Ni Ni S Ni S S Ni Ni S Ni S S Ni Ni S Ni S S Ni Ni S Ni S S Ni Ni S Ni S S Ni Ni S Ni S S Ni Ni S Ni S S Ni Ni S Ni S", "substrate_atoms": 168, "positions_from_the_learned_potential_A": [[-7.6, -4.53, 6.51], [-9.09, -4.07, 7.39], [-8.41, -2.69, 8.62], [-8.94, -0.07, 8.77], [-6.36, -4.13, 9.59], [-6.29, -1.46, 9.63], [-7.53, -2.75, 10.3], [-5.21, -0.09, 10.45], [-8.63, -1.39, 11.12], [-8.69, -4.07, 11.15], [-6.57, -2.83, 11.96], [-6.04, -0.13, 12.15], [-7.01, -4.12, 13.33], [-5.37, -3.81, 14.16], [-7.71, -2.4, 14.26], [-9.35, -2.08, 15.1], [-8.38, -0.7, 16.28], [-8.92, -3.36, 16.46], [-6.3, -2.07, 17.26], [-6.31, -4.75, 17.3], [-7.53, -0.71, 17.93], [-5.19, -3.43, 18.12], [-8.65, -4.75, 18.75], [-8.64, -2.06, 18.79], [-6.58, -0.78, 19.59], [-6.04, -3.43, 19.77], [-7.01, -2.05, 20.95], [-5.37, -1.74, 21.79], [-7.71, -0.33, 21.89], [-9.35, -0.02, 22.72], [-8.42, -4.02, 23.99], [-8.91, -1.3, 24.11], [-6.44, -0.13, 24.96], [-6.26, -2.84, 24.99], [-7.58, -4.09, 25.67], [-5.22, -1.42, 25.74], [-8.56, -2.63, 26.48], [-8.76, -5.35, 26.54], [-6.58, -4.07, 27.36], [-6.06, -1.47, 27.5], [-6.54, -5.38, 28.75], [-4.83, -4.94, 29.36], [-2.92, -4.53, 6.51], [-4.41, -4.07, 7.39], [-3.73, -2.69, 8.62], [-4.26, -0.07, 8.77], [-11.04, -4.13, 9.59], [-1.61, -1.46, 9.63], [-2.85, -2.75, 10.3], [-0.53, -0.09, 10.45], [-3.95, -1.39, 11.12], [-4.0, -4.07, 11.15], [-1.89, -2.83, 11.96], [-1.36, -0.13, 12.15], [-2.33, -4.12, 13.33], [-10.05, -3.81, 14.16], [-3.03, -2.4, 14.26], [-4.67, -2.08, 15.1], [-3.7, -0.7, 16.28], [-4.24, -3.36, 16.46], [-1.62, -2.07, 17.26], [-10.99, -4.75, 17.3], [-2.85, -0.71, 17.93], [-9.87, -3.43, 18.12], [-3.97, -4.75, 18.75], [-3.96, -2.06, 18.79], [-1.9, -0.78, 19.59], [-10.72, -3.43, 19.77], [-2.33, -2.05, 20.95], [-10.05, -1.74, 21.79], [-3.03, -0.33, 21.89], [-4.67, -0.02, 22.72], [-3.72, -4.0, 23.98], [-4.25, -1.31, 24.09], [-1.73, -0.14, 24.98], [-1.54, -2.81, 25.0], [-2.87, -4.05, 25.64], [-9.85, -1.4, 25.78], [-3.9, -2.62, 26.46], [-4.07, -5.35, 26.51], [-1.98, -4.15, 27.36], [-1.32, -1.52, 27.51], [-11.65, -5.64, 28.57], [-10.19, -5.12, 29.59], [-7.6, -9.9, 6.51], [-9.09, -9.44, 7.39], [-8.41, -8.06, 8.62], [-8.94, -5.44, 8.77], [-6.36, -9.5, 9.59], [-6.29, -6.83, 9.63], [-7.53, -8.12, 10.3], [-5.21, -5.46, 10.45], [-8.63, -6.76, 11.12], [-8.69, -9.45, 11.15], [-6.57, -8.2, 11.96], [-6.04, -5.5, 12.15], [-7.01, -9.49, 13.33], [-5.37, -9.18, 14.16], [-7.71, -7.77, 14.26], [-9.35, -7.46, 15.1], [-8.38, -6.07, 16.28], [-8.92, -8.73, 16.46], [-6.3, -7.45, 17.26], [-6.31, -10.12, 17.3], [-7.53, -6.08, 17.93], [-5.19, -8.8, 18.12], [-8.65, -10.12, 18.75], [-8.64, -7.43, 18.79], [-6.58, -6.15, 19.59], [-6.04, -8.8, 19.77], [-7.01, -7.42, 20.95], [-5.37, -7.11, 21.79], [-7.71, -5.7, 21.89], [-9.35, -5.39, 22.72], [-8.38, -9.38, 23.95], [-8.91, -6.68, 24.1], [-6.42, -5.5, 25.0], [-6.21, -8.2, 25.03], [-7.56, -9.43, 25.63], [-5.18, -6.77, 25.79], [-8.57, -8.01, 26.45], [-8.82, -10.71, 26.44], [-6.75, -9.59, 27.38], [-6.05, -6.83, 27.54], [-2.6, -0.4, 28.45], [-6.07, -10.6, 29.75], [-12.28, -9.9, 6.51], [-4.41, -9.44, 7.39], [-3.73, -8.06, 8.62], [-4.26, -5.44, 8.77], [-11.04, -9.5, 9.59], [-10.97, -6.83, 9.63], [-12.21, -8.12, 10.3], [-9.89, -5.46, 10.45], [-3.95, -6.76, 11.12], [-13.37, -9.45, 11.15], [-11.25, -8.2, 11.96], [-10.72, -5.5, 12.15], [-11.69, -9.49, 13.33], [-10.05, -9.18, 14.16], [-12.39, -7.77, 14.26], [-4.67, -7.46, 15.1], [-3.7, -6.07, 16.28], [-4.24, -8.73, 16.46], [-10.98, -7.45, 17.26], [-10.99, -10.12, 17.3], [-2.85, -6.08, 17.93], [-9.87, -8.8, 18.12], [-13.33, -10.12, 18.75], [-3.96, -7.43, 18.79], [-11.26, -6.15, 19.59], [-10.72, -8.8, 19.77], [-11.69, -7.42, 20.95], [-10.05, -7.11, 21.79], [-3.03, -5.7, 21.89], [-4.67, -5.39, 22.72], [-13.11, -9.37, 23.98], [-4.25, -6.67, 24.12], [-11.08, -5.5, 24.97], [-10.92, -8.19, 24.99], [-12.25, -9.43, 25.64], [-9.85, -6.77, 25.76], [-3.89, -8.0, 26.49], [-13.43, -10.71, 26.54], [-11.28, -9.47, 27.34], [-10.7, -6.9, 27.47], [-6.74, -0.11, 28.67], [-9.79, -10.39, 29.45], [-9.12, -8.19, 43.89], [-8.35, -4.13, 43.14], [-9.86, -7.42, 41.95], [-9.91, -5.32, 42.28], [-7.38, -4.03, 40.6], [-8.24, -7.83, 40.39], [-10.13, -5.18, 38.8], [-8.56, -6.78, 38.46], [-8.48, -4.66, 37.19], [-7.11, -7.89, 37.19], [-8.56, -6.78, 35.93], [-10.13, -5.18, 35.58], [-8.17, -7.88, 34.02], [-7.4, -4.09, 33.73], [-9.58, -7.37, 32.36], [-9.08, -5.21, 32.42], [-7.49, -4.05, 31.26], [-8.08, -7.89, 30.76], [-6.0, -8.19, 43.89], [-5.23, -4.13, 43.14], [-6.74, -7.42, 41.95], [-6.79, -5.32, 42.28], [-4.26, -4.03, 40.6], [-5.12, -7.83, 40.39], [-7.01, -5.18, 38.8], [-5.44, -6.78, 38.46], [-5.36, -4.66, 37.19], [-3.99, -7.89, 37.19], [-5.44, -6.78, 35.93], [-7.01, -5.18, 35.6], [-5.05, -7.85, 34.02], [-4.27, -4.11, 33.66], [-6.5, -7.39, 32.37], [-6.02, -5.22, 32.4], [-4.44, -4.11, 31.12], [-4.97, -7.87, 30.78], [-6.78, -2.82, 43.89], [-10.69, -9.51, 43.14], [-7.52, -2.05, 41.95], [-12.25, -10.69, 42.28], [-9.72, -9.4, 40.6], [-5.9, -2.46, 40.39], [-12.47, -10.55, 38.8], [-6.22, -1.41, 38.46], [-10.82, -10.03, 37.19], [-4.77, -2.52, 37.19], [-6.22, -1.41, 35.93], [-12.46, -10.55, 35.61], [-5.83, -2.5, 34.02], [-9.71, -9.47, 33.66], [-7.32, -1.96, 32.45], [-11.43, -10.57, 32.42], [-9.75, -9.47, 31.15], [-5.9, -2.47, 30.8], [-12.24, -8.19, 43.89], [-2.11, -4.13, 43.14], [-3.62, -7.42, 41.95], [-3.67, -5.32, 42.28], [-10.5, -4.03, 40.6], [-11.36, -7.83, 40.39], [-3.89, -5.18, 38.8], [-11.68, -6.78, 38.46], [-2.24, -4.66, 37.19], [-10.23, -7.89, 37.19], [-11.68, -6.78, 35.93], [-3.89, -5.18, 35.57], [-11.28, -7.84, 34.01], [-10.51, -4.1, 33.68], [-3.38, -7.34, 32.4], [-2.9, -5.21, 32.31], [-10.52, -4.1, 31.17], [-11.29, -7.93, 30.76], [-3.66, -2.82, 43.89], [-7.57, -9.51, 43.14], [-4.4, -2.05, 41.95], [-9.13, -10.69, 42.28], [-6.6, -9.4, 40.6], [-2.78, -2.46, 40.39], [-9.35, -10.55, 38.8], [-3.1, -1.41, 38.46], [-7.7, -10.03, 37.19], [-1.65, -2.52, 37.19], [-3.09, -1.41, 35.93], [-9.35, -10.55, 35.58], [-2.71, -2.5, 34.0], [-6.6, -9.47, 33.7], [-4.16, -2.01, 32.36], [-8.3, -10.6, 32.37], [-6.57, -9.47, 31.19], [-2.71, -2.59, 30.74], [-9.9, -2.82, 43.89], [-4.45, -9.51, 43.14], [-1.27, -2.05, 41.95], [-6.01, -10.69, 42.28], [-12.84, -9.4, 40.6], [-9.02, -2.46, 40.39], [-6.23, -10.55, 38.8], [-9.34, -1.41, 38.46], [-4.58, -10.03, 37.19], [-7.89, -2.52, 37.19], [-9.34, -1.41, 35.93], [-6.23, -10.55, 35.6], [-8.95, -2.48, 34.02], [-12.83, -9.45, 33.74], [-1.05, -2.0, 32.39], [-5.14, -10.58, 32.49], [-12.9, -9.46, 31.26], [-8.91, -2.46, 30.78]], "relaxed_positions_A": [[-7.6, -4.53, 6.51], [-9.09, -4.07, 7.39], [-8.41, -2.69, 8.62], [-8.94, -0.07, 8.77], [-6.36, -4.13, 9.59], [-6.29, -1.46, 9.63], [-7.53, -2.75, 10.3], [-5.21, -0.09, 10.45], [-8.63, -1.39, 11.12], [-8.69, -4.07, 11.15], [-6.57, -2.83, 11.96], [-6.04, -0.13, 12.15], [-7.01, -4.12, 13.33], [-5.37, -3.81, 14.16], [-7.71, -2.4, 14.26], [-9.35, -2.08, 15.1], [-8.38, -0.7, 16.28], [-8.92, -3.36, 16.46], [-6.3, -2.07, 17.26], [-6.31, -4.75, 17.3], [-7.53, -0.71, 17.93], [-5.19, -3.43, 18.12], [-8.65, -4.75, 18.75], [-8.64, -2.06, 18.79], [-6.58, -0.78, 19.59], [-6.04, -3.43, 19.77], [-7.01, -2.05, 20.95], [-5.37, -1.74, 21.79], [-7.71, -0.33, 21.89], [-9.35, -0.02, 22.72], [-8.42, -4.05, 23.99], [-8.94, -1.32, 24.08], [-6.4, -0.1, 24.92], [-6.34, -2.8, 24.97], [-7.59, -4.1, 25.67], [-5.24, -1.43, 25.72], [-8.65, -2.7, 26.43], [-8.74, -5.41, 26.49], [-6.66, -4.07, 27.36], [-6.06, -1.45, 27.44], [-6.57, -5.35, 28.82], [-4.84, -4.88, 29.29], [-2.92, -4.53, 6.51], [-4.41, -4.07, 7.39], [-3.73, -2.69, 8.62], [-4.26, -0.07, 8.77], [-11.04, -4.13, 9.59], [-1.61, -1.46, 9.63], [-2.85, -2.75, 10.3], [-0.53, -0.09, 10.45], [-3.95, -1.39, 11.12], [-4.0, -4.07, 11.15], [-1.89, -2.83, 11.96], [-1.36, -0.13, 12.15], [-2.33, -4.12, 13.33], [-10.05, -3.81, 14.16], [-3.03, -2.4, 14.26], [-4.67, -2.08, 15.1], [-3.7, -0.7, 16.28], [-4.24, -3.36, 16.46], [-1.62, -2.07, 17.26], [-10.99, -4.75, 17.3], [-2.85, -0.71, 17.93], [-9.87, -3.43, 18.12], [-3.97, -4.75, 18.75], [-3.96, -2.06, 18.79], [-1.9, -0.78, 19.59], [-10.72, -3.43, 19.77], [-2.33, -2.05, 20.95], [-10.05, -1.74, 21.79], [-3.03, -0.33, 21.89], [-4.67, -0.02, 22.72], [-3.72, -4.03, 23.94], [-4.28, -1.33, 24.06], [-1.69, -0.1, 24.93], [-1.62, -2.77, 24.95], [-2.87, -4.06, 25.61], [-9.87, -1.41, 25.75], [-3.97, -2.68, 26.4], [-4.02, -5.39, 26.43], [-1.99, -4.15, 27.31], [-1.35, -1.5, 27.45], [-11.64, -5.62, 28.56], [-10.16, -5.07, 29.49], [-7.6, -9.9, 6.51], [-9.09, -9.44, 7.39], [-8.41, -8.06, 8.62], [-8.94, -5.44, 8.77], [-6.36, -9.5, 9.59], [-6.29, -6.83, 9.63], [-7.53, -8.12, 10.3], [-5.21, -5.46, 10.45], [-8.63, -6.76, 11.12], [-8.69, -9.45, 11.15], [-6.57, -8.2, 11.96], [-6.04, -5.5, 12.15], [-7.01, -9.49, 13.33], [-5.37, -9.18, 14.16], [-7.71, -7.77, 14.26], [-9.35, -7.46, 15.1], [-8.38, -6.07, 16.28], [-8.92, -8.73, 16.46], [-6.3, -7.45, 17.26], [-6.31, -10.12, 17.3], [-7.53, -6.08, 17.93], [-5.19, -8.8, 18.12], [-8.65, -10.12, 18.75], [-8.64, -7.43, 18.79], [-6.58, -6.15, 19.59], [-6.04, -8.8, 19.77], [-7.01, -7.42, 20.95], [-5.37, -7.11, 21.79], [-7.71, -5.7, 21.89], [-9.35, -5.39, 22.72], [-8.39, -9.41, 23.92], [-8.94, -6.7, 24.07], [-6.38, -5.45, 24.96], [-6.3, -8.15, 24.98], [-7.56, -9.43, 25.6], [-5.21, -6.77, 25.78], [-8.66, -8.07, 26.4], [-8.78, -10.76, 26.38], [-6.77, -9.58, 27.33], [-6.07, -6.76, 27.48], [-2.58, -0.38, 28.46], [-6.03, -10.53, 29.66], [-12.28, -9.9, 6.51], [-4.41, -9.44, 7.39], [-3.73, -8.06, 8.62], [-4.26, -5.44, 8.77], [-11.04, -9.5, 9.59], [-10.97, -6.83, 9.63], [-12.21, -8.12, 10.3], [-9.89, -5.46, 10.45], [-3.95, -6.76, 11.12], [-13.37, -9.45, 11.15], [-11.25, -8.2, 11.96], [-10.72, -5.5, 12.15], [-11.69, -9.49, 13.33], [-10.05, -9.18, 14.16], [-12.39, -7.77, 14.26], [-4.67, -7.46, 15.1], [-3.7, -6.07, 16.28], [-4.24, -8.73, 16.46], [-10.98, -7.45, 17.26], [-10.99, -10.12, 17.3], [-2.85, -6.08, 17.93], [-9.87, -8.8, 18.12], [-13.33, -10.12, 18.75], [-3.96, -7.43, 18.79], [-11.26, -6.15, 19.59], [-10.72, -8.8, 19.77], [-11.69, -7.42, 20.95], [-10.05, -7.11, 21.79], [-3.03, -5.7, 21.89], [-4.67, -5.39, 22.72], [-13.1, -9.41, 23.96], [-4.29, -6.68, 24.09], [-11.04, -5.46, 24.91], [-10.99, -8.15, 24.95], [-12.25, -9.44, 25.63], [-9.88, -6.79, 25.72], [-3.97, -8.07, 26.44], [-13.4, -10.77, 26.48], [-11.31, -9.49, 27.32], [-10.75, -6.88, 27.4], [-6.71, -0.1, 28.69], [-9.75, -10.31, 29.36], [-9.08, -8.16, 43.83], [-8.31, -4.11, 43.07], [-9.82, -7.39, 41.88], [-9.87, -5.29, 42.22], [-7.34, -4.0, 40.53], [-8.2, -7.8, 40.33], [-10.09, -5.15, 38.74], [-8.52, -6.76, 38.39], [-8.44, -4.64, 37.13], [-7.07, -7.86, 37.13], [-8.52, -6.76, 35.87], [-10.09, -5.15, 35.51], [-8.13, -7.84, 33.96], [-7.36, -4.06, 33.65], [-9.58, -7.34, 32.32], [-9.05, -5.18, 32.32], [-7.43, -4.01, 31.14], [-8.05, -7.86, 30.7], [-5.96, -8.16, 43.83], [-5.19, -4.11, 43.07], [-6.7, -7.39, 41.88], [-6.75, -5.29, 42.22], [-4.22, -4.0, 40.53], [-5.08, -7.8, 40.33], [-6.97, -5.15, 38.74], [-5.4, -6.76, 38.39], [-5.32, -4.64, 37.13], [-3.95, -7.86, 37.13], [-5.4, -6.76, 35.87], [-6.96, -5.15, 35.53], [-5.01, -7.81, 33.96], [-4.24, -4.07, 33.6], [-6.48, -7.35, 32.34], [-6.0, -5.18, 32.31], [-4.37, -4.06, 31.06], [-4.95, -7.84, 30.71], [-6.74, -2.79, 43.83], [-10.65, -9.48, 43.07], [-7.48, -2.02, 41.88], [-12.21, -10.66, 42.22], [-9.68, -9.37, 40.53], [-5.86, -2.43, 40.33], [-12.43, -10.52, 38.74], [-6.18, -1.39, 38.39], [-10.78, -10.01, 37.13], [-4.73, -2.49, 37.13], [-6.18, -1.39, 35.87], [-12.42, -10.52, 35.54], [-5.79, -2.47, 33.96], [-9.68, -9.43, 33.61], [-7.3, -1.93, 32.39], [-11.41, -10.54, 32.34], [-9.72, -9.42, 31.12], [-5.89, -2.43, 30.72], [-12.2, -8.16, 43.83], [-2.07, -4.11, 43.07], [-3.58, -7.39, 41.88], [-3.63, -5.29, 42.22], [-10.46, -4.0, 40.53], [-11.32, -7.8, 40.33], [-3.85, -5.15, 38.74], [-11.64, -6.76, 38.39], [-2.2, -4.64, 37.13], [-10.19, -7.86, 37.13], [-11.64, -6.76, 35.87], [-3.84, -5.15, 35.51], [-11.25, -7.81, 33.95], [-10.48, -4.06, 33.61], [-3.37, -7.3, 32.36], [-2.87, -5.17, 32.24], [-10.5, -4.05, 31.12], [-11.28, -7.9, 30.68], [-3.62, -2.79, 43.83], [-7.53, -9.48, 43.07], [-4.36, -2.02, 41.88], [-9.09, -10.66, 42.22], [-6.56, -9.37, 40.53], [-2.74, -2.43, 40.33], [-9.31, -10.52, 38.74], [-3.06, -1.39, 38.39], [-7.66, -10.01, 37.13], [-1.61, -2.49, 37.13], [-3.06, -1.39, 35.87], [-9.31, -10.52, 35.51], [-2.67, -2.47, 33.93], [-6.56, -9.43, 33.64], [-4.16, -1.98, 32.32], [-8.27, -10.57, 32.31], [-6.56, -9.44, 31.17], [-2.69, -2.54, 30.66], [-9.86, -2.79, 43.83], [-4.41, -9.48, 43.07], [-1.24, -2.02, 41.88], [-5.97, -10.66, 42.22], [-12.8, -9.37, 40.53], [-8.98, -2.43, 40.33], [-6.19, -10.52, 38.74], [-9.3, -1.39, 38.39], [-4.54, -10.01, 37.13], [-7.85, -2.49, 37.13], [-9.3, -1.39, 35.87], [-6.19, -10.52, 35.53], [-8.91, -2.46, 33.96], [-12.8, -9.42, 33.68], [-1.01, -1.97, 32.34], [-5.11, -10.56, 32.42], [-12.87, -9.41, 31.2], [-8.87, -2.44, 30.69]], "largest_force_eV_per_A": 0.059}, "notes_on_the_results": {"warnings": ["Te₂O₅'s bare levels, and so the dipole, are those of its partly filled plane, and may be far from a real surface's. So may the line-up, where the crystals hardly bond."]}, "run_times": ["structure search with the learned potential PET-MAD and D3 (276 atoms): 1,232 s on 16 vCPUs (Intel Xeon).", "r²SCAN+rVV10 potentials and edges of a bulk crystal in our DFT code (14 atoms): 13 s on 16 vCPUs (AMD EPYC).", "HSE06 band edges of a bulk crystal in our DFT code (14 atoms): 17 s on 16 vCPUs (AMD EPYC).", "r²SCAN+rVV10 relaxation of a slab in our DFT code, 7 runs (108 to 276 atoms): 111 to 2,704 s each on 16 vCPUs (AMD EPYC, Intel Xeon).", "r²SCAN+rVV10 single point of a slab in our DFT code, 3 runs (276 atoms): 442 to 960 s each on 60 vCPUs (AMD EPYC, Intel Xeon).", "r²SCAN+rVV10 single point of a slab in our DFT code, 4 runs (108 to 168 atoms): 165 to 256 s each on 16 vCPUs (AMD EPYC, Intel Xeon)."]}